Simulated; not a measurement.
{"title": "C dissolved in Mo, between its sites and at its vacancies", "series": ["C in elemental metals, at vacancies", "C in elemental metals, between the sites", "Light impurities in Mo, at vacancies", "Light impurities in Mo, between the sites"], "method": "Plane-wave PAW DFT in VASP 6.6.1, in a neutral periodic cell of the ideal crystal, of fixed size, with no spin–orbit coupling. The supercells have no spin, though PBEsol tested the guest's main structures for a moment. The learned potentials PET-OMat-S 1.0 and PET-MAD-S 1.6 proposed structures and shaped the optimiser's steps, and give none of the values. r²SCAN relaxed them with quicker settings: a coarse 2×2×2 k-mesh, a smearing of 0.2 eV, a cutoff of 400 eV, and softer PAW datasets, some with fewer semicore shells. Those also gave the guest's force constants, by central differences with the host held still. Its final energies are single points at 500 eV, with the recommended or harder datasets, on a 5×5×5 mesh in the coarse mesh's density (Harris's energy), extrapolated from a smearing of 0.1 eV to none. For those each structure was given any symmetry that it had within 0.1 Å, and stretched to those datasets' lattice, which was relaxed at 800 eV. r²SCAN+rVV10, PBEsol and RPBE gave single points at those structures on the coarse mesh, stretched to each one's own lattice (for r²SCAN+rVV10 only to first order, by the pressure), and take r²SCAN's correction for the mesh and its force constants. Each relaxed its own gases and elements.", "search": "Each potential relaxed the guest from starts all over the crystal and within 2.8 Å of each vacancy, and shook the lowest forms. r²SCAN screened the unlike low ones by single points, and relaxed the likeliest. A lower form can be missed, and the guest meets no other defect or guest. Twenty random cases were searched again, harder and from another seed but with the same potentials. They gave no lower interstitial, and one trap that was 0.04 eV lower. ", "definitions": "A solution energy is that of putting one guest atom in the crystal, in the lowest form found, and is positive where that costs energy. It's static unless it has the zero-point energies, of the guest and the gas alone. At a vacancy the guest may take the empty site or lie beside it, and the removed atom joins the host. A binding energy is that gained when an interstitial guest meets a vacancy that is already there. A solubility is the guests per host atom in equilibrium with 1 bar of each named gas, for an ideal gas and guests that don't meet. Above about −2 it only says how far the guest's activity must fall for the solution to be dilute, and any compound that the guest forms with the host would cap it. Values at a temperature count the guest's own harmonic vibrations and its equivalent places, but not the host's vibrations, expansion, melting or changes of phase, which can be worth a decade or two. A relaxation volume is the defect's swelling of the crystal at a fixed shape: the rise in the cell's pressure times its volume, over the bulk modulus for an even scaling of the perfect crystal. A free crystal's can differ much where the crystal is anisotropic or its atoms shift under pressure, and a small one even in sign. The strain energy is roughly what the even swelling would release, and hasn't been taken off.", "known_errors": "The main method was set against measurements of B, C, N or O in metals, few of which are the metals of chips: 4 heats of solution were off by 35% on average (0.32 eV, at worst 0.76, and 1 too high), and their changes between hosts by 29%, with the right sign in 3 of the 3 large ones; 3 heats of solution under −2 eV were off by 3% on average (0.18 eV, at worst 0.25, and 2 too high), and their changes between hosts by 15%, with the right sign in 2 of the 2 large ones; 3 solubilities were off by 1.6 decades on average (at worst 1.6, and 1 too high). That missed our marks for the heats of solution. Any other quantity here is unchecked. In tests, a still finer mesh moved solution and binding energies by up to 0.07 eV (6%) in eight cases, harder datasets at 600 eV by up to 0.04 eV (1%) in six, and a self-consistent density moved five solution energies by up to 0.03 eV (1%). Seventeen metals' vacancies were within 3% of a second program's. The fine mesh's own correction can be 0.6 eV (20 to 60%), so the other methods, which borrow it, aren't wholly independent. The cell's size wasn't tested. Relaxation volumes come from the coarse mesh, and were up to 12% off for five interstitials, and probably about 20% for copper's vacancy, though one doubtful test gave 50%.", "host": {"name": "Mo", "structure": "body-centred cubic", "space_group": "Im-3m (229)", "r²SCAN lattice constants, Å": [3.156, 3.156, 3.156], "r²SCAN bulk modulus, under a uniform stretch with no relaxation, GPa": 270, "supercell": "108 sites, about 13 Å or more from their images"}, "forms": {"as an interstitial": {"solution energy, eV": {"from diamond": {"static": {"r²SCAN": 1.42, "r²SCAN+rVV10": 1.46, "PBEsol": 1.33, "RPBE": 1.26}}, "from CH₄, leaving H₂": {"static": {"r²SCAN": 2.77, "r²SCAN+rVV10": 2.68, "PBEsol": 2.62, "RPBE": 2.7}, "with zero-point energies": {"r²SCAN": 2.22, "r²SCAN+rVV10": 2.13, "PBEsol": 2.09, "RPBE": 2.17}}}, "agreement": "r²SCAN, r²SCAN+rVV10, PBEsol and RPBE put the static solution energy from diamond from 1.26 to 1.46 eV, a spread of 14% of r²SCAN's value.", "log₁₀ of the solubility in this form": {"under CH₄ and H₂": {"100 °C": {"r²SCAN": -26.4, "r²SCAN+rVV10": -25.2, "PBEsol": -24.7, "RPBE": -25.8}, "400 °C": {"r²SCAN": -12.1, "r²SCAN+rVV10": -11.5, "PBEsol": -11.2, "RPBE": -11.8}, "800 °C": {"r²SCAN": -5.3, "r²SCAN+rVV10": -4.8, "PBEsol": -4.7, "RPBE": -5.1}}}, "r²SCAN's lowest form": {"form": "The guest lies 1.58 Å from the nearest site, which is one of Mo.", "guest's nearest atoms' distances, Å": {"Mo": [1.95, 1.95, 2.17, 2.17, 2.17, 2.17]}, "guest's Bader charge, e": -1.49, "guest's Bader volume, Å³": 8.8, "quanta of the guest's vibrations, meV": [63, 63, 110], "relaxation volume, Å³": 8.1, "strain energy of the fixed cell, eV": 0.03, "atoms around the guest (x y z from it, Å)": "Mo 0.00 0.00 -1.95; Mo 0.00 0.00 1.95; Mo 1.54 -1.54 0.00; Mo -1.54 1.54 0.00; Mo -1.54 -1.54 0.00; Mo 1.54 1.54 0.00; Mo 0.00 3.16 1.60; Mo 3.16 0.00 1.60"}}, "at a vacancy": {"lone vacancy's formation energy, eV": {"r²SCAN": 3.09, "r²SCAN+rVV10": 3.22, "PBEsol": 2.96, "RPBE": 2.77}, "solution energy, with the making of the vacancy, eV": {"from diamond": {"static": {"r²SCAN": 2.86, "r²SCAN+rVV10": 2.96, "PBEsol": 2.66, "RPBE": 2.53}}, "from CH₄, leaving H₂": {"static": {"r²SCAN": 4.2, "r²SCAN+rVV10": 4.18, "PBEsol": 3.96, "RPBE": 3.98}, "with zero-point energies": {"r²SCAN": 3.64, "r²SCAN+rVV10": 3.61, "PBEsol": 3.41, "RPBE": 3.43}}}, "binding energy, eV": {"static": {"r²SCAN": 1.65, "r²SCAN+rVV10": 1.72, "PBEsol": 1.63, "RPBE": 1.49}, "with zero-point energies": {"r²SCAN": 1.67, "r²SCAN+rVV10": 1.74, "PBEsol": 1.65, "RPBE": 1.51}}, "agreement": "r²SCAN, r²SCAN+rVV10, PBEsol and RPBE put the static binding energy from 1.49 to 1.72 eV, a spread of 14% of r²SCAN's value.", "log₁₀ of the vacancies per host atom that would trap half of the guests": {"100 °C": {"r²SCAN": -22.9, "r²SCAN+rVV10": -23.9, "PBEsol": -22.6, "RPBE": -20.7}, "400 °C": {"r²SCAN": -12.8, "r²SCAN+rVV10": -13.4, "PBEsol": -12.7, "RPBE": -11.7}, "800 °C": {"r²SCAN": -8.2, "r²SCAN+rVV10": -8.6, "PBEsol": -8.1, "RPBE": -7.5}}, "log₁₀ of the solubility in this form, with vacancies in equilibrium": {"under CH₄ and H₂": {"100 °C": {"r²SCAN": -45.3, "r²SCAN+rVV10": -44.9, "PBEsol": -42.1, "RPBE": -42.5}, "400 °C": {"r²SCAN": -22.4, "r²SCAN+rVV10": -22.2, "PBEsol": -20.7, "RPBE": -20.9}, "800 °C": {"r²SCAN": -11.5, "r²SCAN+rVV10": -11.4, "PBEsol": -10.5, "RPBE": -10.6}}}, "in r²SCAN": {"form": "The guest lies 1.3 Å from the nearest site, which is one of Mo. Site with no atom of its own within 0.7 Å: Mo (1.3 Å from the guest).", "guest's nearest atoms' distances, Å": {"Mo": [2.12, 2.12, 2.12, 2.12, 2.12]}, "guest's Bader charge, e": -1.3, "guest's Bader volume, Å³": 10.7, "quanta of the guest's vibrations, meV": [60, 71, 71], "relaxation volume, Å³": -2.9, "strain energy of the fixed cell, eV": 0.0, "atoms around the guest (x y z from it, Å)": "Mo 1.49 -0.21 1.49; Mo -1.49 -0.21 -1.49; Mo -1.49 -0.21 1.49; Mo 1.49 -0.21 -1.49; Mo 0.00 -2.12 0.00; Mo 0.00 1.34 3.15; Mo -3.15 1.34 0.00; Mo 3.15 1.34 0.00; Mo 0.00 1.34 -3.15"}}}, "run_times": ["a perfect crystal, relaxed in r²SCAN in VASP, 4 runs (1 to 2 atoms): 62 to 124 s each on 32 vCPUs (AMD EPYC).", "a perfect crystal, relaxed in PBEsol in VASP, 3 runs (1 to 2 atoms): 40 to 49 s each on 32 vCPUs (AMD EPYC).", "a perfect crystal, relaxed in RPBE in VASP, 3 runs (1 to 2 atoms): 35 to 49 s each on 32 vCPUs (AMD EPYC, Intel Xeon).", "a perfect crystal, relaxed in r²SCAN+rVV10 in VASP, 3 runs (1 to 2 atoms): 50 to 160 s each on 32 vCPUs (AMD EPYC).", "a reference gas, relaxed in r²SCAN in VASP, with its vibrations, 2 runs (2 to 5 atoms): 197 to 443 s each on 16 vCPUs (AMD EPYC).", "a reference gas, relaxed in PBEsol in VASP, with its vibrations, 2 runs (2 to 5 atoms): 195 to 223 s each on 16 vCPUs (AMD EPYC).", "a reference gas, relaxed in RPBE in VASP, with its vibrations, 2 runs (2 to 5 atoms): 90 to 269 s each on 16 vCPUs (AMD EPYC, Intel Xeon).", "a reference gas, relaxed in r²SCAN+rVV10 in VASP, with its vibrations, 2 runs (2 to 5 atoms): 550 to 2,214 s each on 16 vCPUs (AMD EPYC).", "single points in r²SCAN and r²SCAN+rVV10 in VASP, with Bader charges by critic2, and r²SCAN's levels on the fine mesh, 5 runs (107 to 109 atoms): 5,263 to 7,525 s each on 32 vCPUs (AMD EPYC).", "a PBEsol single point in VASP, on the coarse mesh, 5 runs (107 to 109 atoms): 1,063 to 1,900 s each on 16 vCPUs (AMD EPYC).", "a RPBE single point in VASP, on the coarse mesh, 5 runs (107 to 109 atoms): 1,213 to 2,368 s each on 16 vCPUs (AMD EPYC, Intel Xeon).", "a search for forms and paths with the learned potential PET-OMat-S 1.0, which only proposes structures (109 atoms): 345 s on 8 vCPUs (AMD EPYC).", "a search for forms and paths with the learned potential PET-MAD-S 1.6, which only proposes structures (109 atoms): 527 s on 8 vCPUs (AMD EPYC).", "the choice of the next runs, with any further paths from the learned potential PET-OMat-S 1.0, 3 runs: 2 to 4 s each on 4 vCPUs (AMD EPYC, Intel Xeon).", "a r²SCAN single point in VASP, to screen a proposed structure, 7 runs (107 to 109 atoms): 1,168 to 2,218 s each on 16 vCPUs (AMD EPYC, Intel Xeon).", "a r²SCAN relaxation in VASP, with the guest's force constants, 2 runs (108 to 109 atoms): 2,409 to 3,304 s each on 32 vCPUs (Intel Xeon).", "a r²SCAN search for a saddle in VASP, with the guest's force constants and a descent to its ends (109 atoms): 8,987 s on 32 vCPUs (AMD EPYC).", "PBEsol single points in VASP, with and without spin, 3 runs (108 to 109 atoms): 2,754 to 3,634 s each on 16 vCPUs (AMD EPYC, Intel Xeon).", "a search for single sites' forms with the learned potential PET-MAD-S 1.6, which only proposes structures (107 atoms): 190 s on 4 vCPUs (AMD EPYC).", "a search for single sites' forms with the learned potential PET-OMat-S 1.0, which only proposes structures (107 atoms): 145 s on 4 vCPUs (AMD EPYC).", "a r²SCAN relaxation in VASP (107 atoms): 2,595 s on 32 vCPUs (AMD EPYC).", "a search for the guest's forms at a vacancy with the learned potential PET-OMat-S 1.0, which only proposes structures (108 atoms): 108 s on 8 vCPUs (AMD EPYC).", "a search for the guest's forms at a vacancy with the learned potential PET-MAD-S 1.6, which only proposes structures (108 atoms): 123 s on 8 vCPUs (Intel Xeon)."]}